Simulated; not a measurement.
{"title": "Diffusion of V through ordered Ti₂CN, as an interstitial", "series": ["Guests in ordered Ti₂CN, between the sites", "V in conducting nitrides, between the sites"], "method": "Plane-wave PAW DFT in our DFT code, in a neutral periodic cell of the ideal crystal, of fixed size, at 0 K, with no zero-point energy or spin–orbit coupling. The learned potential PET-OMat-S 1.0 proposed starting structures, and gives none of the values. r²SCAN relaxed them with quicker settings: a 2×2×2 k-mesh, a smearing of 0.2 eV, coarser grids, larger cores for a host's late metals, and plane waves that fade out around 390 eV. r²SCAN's energies are single points at those structures, on a 6×6×6 mesh (interpolated from a coarser one) with that cutoff at 510 eV and a search for lower electronic and magnetic states, and are extrapolated from a smearing of 0.1 eV to none. PBEsol, RPBE and optB86b-vdW gave single points on the coarse mesh, with spin only where r²SCAN has moments and with those structures stretched to each one's own lattice, and take r²SCAN's correction for the mesh.", "search": "The potential found 18 forms and tried 40 paths between them. r²SCAN then made 15 relaxations, screened the saddles that could matter by single points, and made 10 climbing-image elastic bands, from bent starts. No saddle's vibrations were calculated. The search lets the guest push out a host atom that stays near, but adds no other defect to the ideal crystal. This is diffusion through the perfect lattice, while in a real film grain boundaries are often much faster.", "definitions": "The migration barrier is the highest saddle of the lowest path found on which the guest can travel without end, over the defect's lowest form. The highest saddle over the guest's own element is the solution energy plus the barrier. The guest comes from body-centred cubic V. The host's formation energy takes its carbon from diamond. A relaxation volume is by how much the defect would swell the crystal at a fixed shape (which the bulk modulus also assumes), and directions are on the conventional cell's three axes.", "known_errors": "Interstitials' barriers in compounds haven't been checked against measurements. In tests, a final mesh 1.6 times as dense moved 9 barriers by 0.01 eV on average (0.4% of their size, and 0.03 eV at most), and 21 vacancies' formation energies by 0.03 eV on average (1.4% of their size, and 0.13 eV at most). Cells of twice the size moved 14 barriers by 0.09 eV on average (3.0% of their size, and 0.39 eV at most), and 12 vacancies' formation energies by 0.07 eV on average (2.3% of their size, and 0.29 eV at most). VASP in our DFT code's place moved 7 barriers by 0.01 eV on average (0.3% of their size, and 0.02 eV at most), and 4 vacancies' formation energies by 0.01 eV on average (0.3% of their size, and 0.02 eV at most). The search can miss a lower path or form. Of 53 routes that a test searched again, twice as hard and with other potentials, 4 ended with a saddle or a resting form over 0.1 eV lower, and 2 with one that much higher, by up to 23% of the barrier. ", "host": {"name": "ordered Ti₂CN", "structure": "rock salt with C and N in the γ-LiFeO₂ order, as a model of the random alloy", "space_group": "I4_1/amd (141)", "r²SCAN lattice constants, Å": [4.272, 4.272, 8.582], "r²SCAN bulk modulus, GPa": 280, "supercell": "128 sites, at least 12.08 Å from their images", "formation energy, eV per atom": {"r²SCAN": -1.54, "PBEsol": -1.47, "RPBE": -1.24, "optB86b-vdW": -1.49}, "r²SCAN mean Bader charges, e": {"Ti": 1.83, "C": -1.9, "N": -1.76}}, "values": {"migration barrier, eV": {"r²SCAN": 0.66, "PBEsol": 0.72, "RPBE": 0.64, "optB86b-vdW": 0.67}, "solution energy, eV": {"r²SCAN": 7.42, "PBEsol": 7.25, "RPBE": 6.99, "optB86b-vdW": 7.17}, "highest saddle over the guest's own element, eV": {"r²SCAN": 8.09, "PBEsol": 7.98, "RPBE": 7.63, "optB86b-vdW": 7.84}, "directions": "That barrier is for travel along [1 0 0] or any equivalent.", "migration barrier in all three dimensions, eV": {"r²SCAN": 1.01, "PBEsol": 1.01, "RPBE": 0.97, "optB86b-vdW": 0.97}, "agreement": "r²SCAN, PBEsol, RPBE and optB86b-vdW put the migration barrier from 0.64 to 0.72 eV, a spread of 12% of r²SCAN's value."}, "rates": {"about": "Each is log₁₀ of a rate in s⁻¹, as ν exp(−E/kT) with that functional's energy. ν is 5.7 THz, the frequency in a sine-shaped well of the limiting hop's r²SCAN height, length and mass. That leaves out the entropy and the number of equivalent hops, which can add two or more decades, and an error of 0.1 eV is 0.75 decades at 400 °C.", "one interstitial's passages over the highest saddle": {"100 °C": {"r²SCAN": 3.8, "PBEsol": 3.0, "RPBE": 4.1, "optB86b-vdW": 3.8}, "400 °C": {"r²SCAN": 7.8, "PBEsol": 7.4, "RPBE": 8.0, "optB86b-vdW": 7.8}, "800 °C": {"r²SCAN": 9.6, "PBEsol": 9.4, "RPBE": 9.8, "optB86b-vdW": 9.6}}}, "the lowest form, in r²SCAN": {"form": "The guest lies off the sites, 0.91 Å from the nearest. Empty or shared site: Ti (0.9 Å from the guest). An atom of Ti (2.0 Å from the guest) lies off the sites, 1.86 Å from an atom of N.", "guest's nearest atoms' distances, Å": {"N": [1.82], "C": [1.86, 2.13, 2.14], "Ti": [1.96, 2.34]}, "guest's Bader charge, e": 1.12, "guest's Bader volume, Å³": 7.9, "guest's moment, μB": 0.0, "relaxation volume, Å³": 19.6, "atoms around the guest (x y z from it, Å)": "N 0.00 -1.70 0.65; C 0.00 0.67 -1.73; Ti 0.00 1.43 1.34; C -1.93 0.67 0.62; C 1.93 0.67 0.62; Ti 0.00 -1.59 -1.71; Ti -2.17 -1.52 0.67; Ti 2.17 -1.52 0.67; Ti -2.14 0.70 -1.57; Ti 2.14 0.70 -1.57; N -2.14 -1.49 -1.55; N 2.14 -1.49 -1.55; N 0.00 0.63 3.05; N 0.00 3.12 0.57; Ti 0.00 -1.49 2.83; Ti 0.00 2.84 -1.55"}, "the highest saddle, in r²SCAN": {"on a hop in which": "the guest moves 1.38 Å", "guest's nearest atoms' distances, Å": {"N": [1.79, 2.26], "C": [1.89, 2.0], "Ti": [2.09, 2.2]}, "guest's Bader charge, e": 1.08, "guest's Bader volume, Å³": 7.8, "guest's moment, μB": 0.0, "relaxation volume, Å³": 20.5, "atoms around the guest (x y z from it, Å)": "N -1.40 -0.56 0.97; C 1.01 -0.53 -1.51; C 0.99 1.54 0.82; Ti 1.53 -0.63 1.28; Ti -1.32 -0.64 -1.64; N -1.11 1.52 -1.27; Ti -1.28 1.79 0.95; Ti 1.10 1.70 -1.44; C 1.01 -2.62 0.85; Ti -1.16 -2.66 0.88; Ti 0.99 -2.63 -1.29; N -1.17 -2.67 -1.36; Ti -1.19 -0.52 3.04; N 0.98 -0.52 3.12; N 3.33 -0.52 0.79; Ti 3.16 -0.53 -1.38"}, "path": {"about": "Energies here are r²SCAN's with the quicker settings, over form A, which is the lowest with the final ones. These hops can be repeated without end, and each round advances the guest by 2.14 Å along [1 0 0] on average.", "forms": {"A": {"energy, eV": 0.0, "form": "The guest lies off the sites, 0.91 Å from the nearest. Empty or shared site: Ti (0.9 Å from the guest). An atom of Ti (2.0 Å from the guest) lies off the sites, 1.86 Å from an atom of N."}, "B": {"energy, eV": 0.32, "form": "The guest lies off the sites, 1.67 Å from the nearest."}}, "hops": [{"from": "A", "to": "B", "in which": "the guest moves 1.38 Å", "top, eV": 0.65}, {"from": "B", "to": "A", "in which": "the guest moves 1.38 Å", "top, eV": 0.65}]}, "run_times": ["r²SCAN relaxation of the perfect supercell, in our DFT code (128 atoms): 63 s on 16 vCPUs (AMD EPYC).", "r²SCAN single points at the full cutoff, on the fine mesh with a search for lower electronic states, and on the coarse mesh, in our DFT code (128 atoms): 909 s on 16 vCPUs (AMD EPYC).", "single points in PBEsol, RPBE, optB86b-vdW, in our DFT code (128 atoms): 143 s on 8 vCPUs (AMD EPYC).", "relaxations of a reference crystal or molecule in each functional, in our DFT code, 10 runs (1 to 8 atoms): 5 to 119 s each on 8 vCPUs (AMD EPYC).", "a search for forms and paths with the learned potential PET-OMat-S 1.0, which only proposes structures (129 atoms): 892 s on 8 vCPUs (AMD EPYC).", "a stretch of the search for the lowest path, which is many r²SCAN relaxations and elastic bands, in our DFT code (129 atoms): 386 s on one H100.", "r²SCAN single points at the full cutoff, on the fine mesh with a search for lower electronic states, and on the coarse mesh, in our DFT code, 3 runs (129 atoms): 43 to 51 s each on one H100.", "single points in PBEsol, RPBE, optB86b-vdW, in our DFT code (129 atoms): 20 s on one H100."]}